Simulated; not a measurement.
{"material": "P4₂/mnm MgF₂(110) on Pnma YF₃(010)", "family": "junctions of semiconductors and insulators", "design": {"substrate": "YF3", "film": "MgF2", "fit": 1}, "method": "One abrupt interface between two stoichiometric slabs in vacuum, at 0 K, with the film strained to the substrate. Indices are on the axes of each space group's standard setting. Each crystal was relaxed beforehand in r²SCAN+rVV10 in VASP. The learned potential PET-MAD ranked its faces and endings, and with D3 chose the arrangement, and but for magnetic metals and some other magnets set the film's thinning and inner displacements and each slab's far face, which DFT holds as they are. r²SCAN+rVV10 in our DFT code (PAW, 480 eV, dipole correction) relaxed up to 6 Å on each side of the interface, and the same atoms of each slab alone, for up to three pairs of endings. The values are those of the pair with the highest work of separation less the cost of its two cuts, which is the potential's less what the bare slabs gain in DFT. Band edges are those of the unstrained bulk crystals in HSE06, plus any spin–orbit shift from r²SCAN in VASP, lined up by the atoms' potentials in each slab's middle, and followed to the interface along any field there.", "check_against_measurements": {"summary": "The valence offsets were compared with published measurements on 103 pairs, whatever face was measured, and the conduction offsets on 40, many of them derived from measured gaps. They were 0.91 and 0.93 eV off (root mean square). Half of the valence offsets were within 0.38 eV, but 19 missed by over 1 eV, and the worst by 3.9 eV. Sorted afterwards, those with a face that is said to be made neutral by a partly filled plane, or with a warning of a field, did no better than predicting no change, and those with a gap of over 6 eV were about 1.2 eV off. The work and the dipole are unchecked. About a fifth of the library was added after this comparison: most of its magnets, ordered alloys and semimetals, every crystal of over 24 atoms, and those with Pr, Nd or a noble gas.", "properties": {"valence offset": {"bar": "missed, with a mean error in a change of 0.92 eV, against a bar of 0.35 and 1.76 for predicting no change", "least_change_taken_as_resolved": "0.95 eV"}, "conduction offset": {"bar": "missed, with a mean error in a change of 0.70 eV, against a bar of 0.35 and 1.42 for predicting no change", "least_change_taken_as_resolved": "0.95 eV"}}}, "warnings": ["Nothing tests how far the two crystals would react in time, or whether this interface could be grown. Other faces, endings or oxygen contents can give very different values."], "caution": "Some of these results are doubtful; see the notes after them.", "substrate": {"formula": "YF3", "space_group": "Pnma", "lattice_lengths_A": [6.37, 6.835, 4.34], "face": "(010)", "cells_in_the_ending": 1, "outer_planes_before_relaxing": "F₂, Y₂F₂ at 1.3 Å, F₂ at 2.6 Å", "on_the_relaxed_bare_face": "each element's outermost atom lies at a depth of 0.0 Å for F and 1.3 Å for Y", "hse06_gap_eV": 10.31, "r2scan_rvv10_gap_without_spin_orbit_coupling_eV": 8.72, "spin_orbit_coupling_included": true, "bare_ionisation_energy_eV": 10.79, "bare_electron_affinity_eV": 0.48}, "film": {"formula": "MgF2", "space_group": "P4_2/mnm", "lattice_lengths_A": [4.586, 4.586, 3.027], "face": "(110)", "cells_in_the_ending": 1, "outer_planes_before_relaxing": "F, Mg₂F₂ at 1.3 Å, F at 2.6 Å", "on_the_relaxed_bare_face": "each element's outermost atom lies at a depth of 0.0 Å for F and 1.2 Å for Mg", "note": "The lattice lengths are the unstrained crystal's, and the bare levels the strained film's.", "hse06_gap_eV": 9.63, "r2scan_rvv10_gap_without_spin_orbit_coupling_eV": 8.14, "spin_orbit_coupling_included": false, "bare_ionisation_energy_eV": 11.76, "bare_electron_affinity_eV": 2.13}, "fit": "3 cells of MgF₂(110) on 2 of YF₃(010), with [1-10] along [100], in 55.3 Å² and 204 atoms; the film is strained by −1.8% and −4.4% in the plane and +1.6% along its normal", "values": {"valence_offset_eV": 0.12, "conduction_offset_eV": -0.56, "work_of_separation_J_per_m2": 0.88, "shortest_distance_across_A": 1.92, "interface_dipole_eV": 1.09, "alignment": "between types I and II, as the two valence edges are nearly level"}, "standard_errors": {}, "definitions": {"valence_offset_eV": "The film's valence edge less the substrate's.", "conduction_offset_eV": "The film's conduction edge less the substrate's.", "work_of_separation_J_per_m2": "The energy to part the interface into two relaxed slabs, with the film still strained.", "shortest_distance_across_A": "The shortest distance between an atom of the substrate and one of the film.", "interface_dipole_eV": "How far joining raises the film's levels against the substrate's, from where a common vacuum level puts them."}, "search": ["the learned potential PET-MAD, with D3's dispersion, relaxed 32 placings, and has a work of separation of 0.88 J/m² for this one", "YF₃ ends, before relaxing and in one cell of its face, in F₂, Y₂F₂ at 1.3 Å, F₂ at 2.6 Å", "MgF₂ ends, before relaxing and in one cell of its face, in F, Mg₂F₂ at 1.3 Å, F at 2.6 Å"], "other_endings": [], "bonding": "shortest distance across 1.92 Å (Mg–F, the film's atom first); contacts within 1.17 times their covalent radii and 0.7 Å of both atoms' shortest: Mg–F 7.2 per nm² at 1.92–2.25 Å, F–Y 5.4 per nm² at 2.22–2.36 Å", "structure": {"cell_A": [[0.0, 6.37, 0.0], [-8.679, 0.0, 0.0], [0.0, 0.0, 53.76]], "symbols": "F F Y Y F F F F F F Y Y F F F F F F Y Y F F F F F F Y Y F F F F F F Y Y F F F F F F Y Y F F F F F F Y Y F F F F F F Y Y F F F F F F Y Y F F F F F F Y Y F F F F F F Y Y F F F F F F Y Y F F F F F Mg Mg F F F F Mg Mg F F F F Mg Mg F F F F Mg Mg F F F F Mg Mg F F F F Mg Mg F F F F Mg Mg F F F F Mg Mg F F F F Mg Mg F F F F Mg Mg F F F F Mg Mg F F F F Mg Mg F F F F Mg Mg F F F F Mg Mg F F F F Mg Mg F F F F Mg Mg F F F F Mg Mg F F F F Mg Mg F F F", "substrate_atoms": 96, "positions_from_the_learned_potential_A": [[-1.57, 4.19, 6.99], [-0.6, 1.01, 6.99], [-0.34, 5.56, 8.26], [-1.83, 2.38, 8.26], [-3.89, 3.32, 8.22], [-2.61, 0.13, 8.22], [-0.55, 1.05, 9.58], [-1.62, 4.24, 9.58], [-3.82, 5.33, 10.41], [-2.69, 2.14, 10.41], [-4.07, 0.84, 11.71], [-2.45, 4.02, 11.71], [-0.37, 3.05, 11.71], [-1.8, 6.23, 11.72], [-2.68, 2.13, 12.99], [-3.83, 5.31, 12.99], [-1.66, 4.24, 13.86], [-0.51, 1.06, 13.86], [-0.27, 5.54, 15.13], [-1.9, 2.35, 15.13], [-3.97, 3.32, 15.13], [-2.54, 0.13, 15.13], [-0.51, 1.06, 16.41], [-1.66, 4.24, 16.41], [-3.83, 5.31, 17.27], [-2.68, 2.13, 17.27], [-4.07, 0.83, 18.55], [-2.44, 4.02, 18.55], [-0.37, 3.05, 18.55], [-1.8, 6.24, 18.55], [-2.68, 2.13, 19.83], [-3.83, 5.31, 19.83], [-1.66, 4.24, 20.69], [-0.51, 1.06, 20.69], [-0.25, 5.5, 21.98], [-1.92, 2.34, 21.96], [-3.98, 3.31, 21.99], [-2.52, 0.14, 21.96], [-0.44, 1.07, 23.2], [-1.67, 4.23, 23.23], [-3.76, 5.42, 24.06], [-2.62, 2.06, 24.14], [-4.19, 0.93, 25.39], [-2.47, 4.03, 25.38], [-0.38, 3.1, 25.36], [-1.6, 6.1, 25.5], [-2.6, 1.94, 26.72], [-3.86, 5.52, 26.5], [-5.91, 4.19, 6.99], [-4.94, 1.01, 6.99], [-4.68, 5.56, 8.26], [-6.17, 2.38, 8.26], [-8.23, 3.32, 8.22], [-6.95, 0.13, 8.22], [-4.89, 1.05, 9.58], [-5.96, 4.24, 9.58], [-8.16, 5.33, 10.41], [-7.03, 2.14, 10.41], [-8.41, 0.84, 11.71], [-6.79, 4.02, 11.71], [-4.71, 3.05, 11.71], [-6.14, 6.23, 11.72], [-7.02, 2.13, 12.99], [-8.17, 5.31, 12.99], [-6.0, 4.24, 13.86], [-4.85, 1.06, 13.86], [-4.61, 5.54, 15.13], [-6.24, 2.35, 15.13], [-8.31, 3.32, 15.13], [-6.88, 0.13, 15.13], [-4.85, 1.06, 16.41], [-6.0, 4.24, 16.41], [-8.17, 5.31, 17.27], [-7.02, 2.13, 17.27], [-8.41, 0.83, 18.55], [-6.78, 4.02, 18.55], [-4.71, 3.05, 18.55], [-6.14, 6.24, 18.55], [-7.02, 2.13, 19.83], [-8.17, 5.31, 19.83], [-6.0, 4.24, 20.69], [-4.85, 1.06, 20.69], [-4.61, 5.53, 21.98], [-6.24, 2.37, 21.99], [-8.3, 3.31, 22.0], [-6.89, 0.15, 22.01], [-4.88, 1.08, 23.24], [-6.02, 4.25, 23.29], [-8.17, 5.25, 24.23], [-6.9, 2.14, 24.34], [-8.46, 0.85, 25.3], [-6.73, 3.98, 25.64], [-4.61, 3.23, 25.25], [-6.35, 6.18, 25.55], [-5.35, 1.69, 27.03], [-7.86, 1.84, 27.08], [-5.26, 1.52, 46.77], [-5.26, 4.69, 45.27], [-6.7, 1.5, 45.57], [-6.7, 3.46, 45.5], [-6.7, 5.91, 45.53], [-5.26, 1.49, 44.13], [-5.26, 4.7, 43.37], [-5.26, 1.5, 42.14], [-6.7, 4.69, 42.05], [-6.7, 0.23, 42.1], [-6.7, 2.78, 42.11], [-5.26, 4.69, 40.76], [-5.26, 1.5, 40.1], [-5.26, 4.69, 38.79], [-6.7, 1.5, 38.79], [-6.7, 3.42, 38.79], [-6.7, 5.96, 38.79], [-5.26, 1.5, 37.47], [-5.26, 4.69, 36.81], [-5.26, 1.5, 35.49], [-6.7, 4.69, 35.49], [-6.7, 0.23, 35.49], [-6.7, 2.77, 35.49], [-5.26, 4.69, 34.17], [-5.26, 1.5, 33.51], [-5.24, 4.69, 32.17], [-6.7, 1.49, 32.2], [-6.71, 3.42, 32.13], [-6.69, 5.94, 32.23], [-5.25, 1.43, 30.9], [-5.18, 4.81, 30.18], [-5.27, 1.57, 28.95], [-6.72, 4.7, 29.03], [-6.69, 0.23, 28.88], [-6.75, 2.8, 29.25], [-5.56, 4.33, 27.57], [-8.15, 1.52, 46.77], [-8.15, 4.69, 45.27], [-0.92, 1.5, 45.57], [-0.92, 3.46, 45.5], [-0.92, 5.91, 45.53], [-8.15, 1.49, 44.13], [-8.15, 4.7, 43.37], [-8.15, 1.5, 42.14], [-0.92, 4.69, 42.05], [-0.92, 0.23, 42.1], [-0.92, 2.78, 42.11], [-8.15, 4.69, 40.76], [-8.15, 1.5, 40.1], [-8.15, 4.69, 38.79], [-0.92, 1.5, 38.79], [-0.92, 3.42, 38.79], [-0.92, 5.96, 38.79], [-8.15, 1.5, 37.47], [-8.15, 4.69, 36.81], [-8.15, 1.5, 35.49], [-0.92, 4.69, 35.49], [-0.92, 0.23, 35.49], [-0.92, 2.77, 35.49], [-8.15, 4.69, 34.17], [-8.15, 1.5, 33.51], [-8.16, 4.7, 32.22], [-0.93, 1.49, 32.19], [-0.91, 3.41, 32.13], [-0.93, 5.95, 32.25], [-8.17, 1.37, 30.91], [-8.2, 4.85, 30.24], [-8.13, 1.51, 28.98], [-0.88, 4.74, 28.89], [-0.94, 0.3, 28.57], [-0.86, 2.8, 29.04], [-8.06, 4.72, 27.46], [-2.36, 1.52, 46.77], [-2.36, 4.69, 45.27], [-3.81, 1.5, 45.57], [-3.81, 3.46, 45.5], [-3.81, 5.91, 45.53], [-2.36, 1.49, 44.13], [-2.36, 4.7, 43.37], [-2.36, 1.5, 42.14], [-3.81, 4.69, 42.05], [-3.81, 0.23, 42.1], [-3.81, 2.78, 42.11], [-2.36, 4.69, 40.76], [-2.36, 1.5, 40.1], [-2.36, 4.69, 38.79], [-3.81, 1.5, 38.79], [-3.81, 3.42, 38.79], [-3.81, 5.96, 38.79], [-2.36, 1.5, 37.47], [-2.36, 4.69, 36.81], [-2.36, 1.5, 35.49], [-3.81, 4.69, 35.49], [-3.81, 0.23, 35.49], [-3.81, 2.77, 35.49], [-2.36, 4.69, 34.17], [-2.36, 1.5, 33.51], [-2.37, 4.69, 32.13], [-3.79, 1.49, 32.18], [-3.8, 3.4, 32.15], [-3.8, 5.95, 32.24], [-2.35, 1.45, 30.83], [-2.38, 4.82, 30.13], [-2.37, 1.63, 28.77], [-3.84, 4.76, 28.65], [-3.79, 0.31, 28.78], [-3.83, 2.86, 29.0], [-2.18, 4.35, 27.57]], "relaxed_positions_A": [[-1.57, 4.19, 6.99], [-0.6, 1.01, 6.99], [-0.34, 5.56, 8.26], [-1.83, 2.38, 8.26], [-3.89, 3.32, 8.22], [-2.61, 0.13, 8.22], [-0.55, 1.05, 9.58], [-1.62, 4.24, 9.58], [-3.82, 5.33, 10.41], [-2.69, 2.14, 10.41], [-4.07, 0.84, 11.71], [-2.45, 4.02, 11.71], [-0.37, 3.05, 11.71], [-1.8, 6.23, 11.72], [-2.68, 2.13, 12.99], [-3.83, 5.31, 12.99], [-1.66, 4.24, 13.86], [-0.51, 1.06, 13.86], [-0.27, 5.54, 15.13], [-1.9, 2.35, 15.13], [-3.97, 3.32, 15.13], [-2.54, 0.13, 15.13], [-0.51, 1.06, 16.41], [-1.66, 4.24, 16.41], [-3.83, 5.31, 17.27], [-2.68, 2.13, 17.27], [-4.07, 0.83, 18.55], [-2.44, 4.02, 18.55], [-0.37, 3.05, 18.55], [-1.8, 6.24, 18.55], [-2.68, 2.13, 19.83], [-3.83, 5.31, 19.83], [-1.66, 4.24, 20.69], [-0.51, 1.06, 20.69], [-0.26, 5.51, 21.98], [-1.91, 2.34, 21.96], [-3.98, 3.32, 21.98], [-2.52, 0.14, 21.95], [-0.45, 1.07, 23.2], [-1.67, 4.23, 23.22], [-3.77, 5.42, 24.04], [-2.63, 2.06, 24.11], [-4.17, 0.92, 25.38], [-2.49, 4.02, 25.36], [-0.39, 3.09, 25.32], [-1.61, 6.1, 25.47], [-2.59, 1.94, 26.69], [-3.86, 5.51, 26.49], [-5.91, 4.19, 6.99], [-4.94, 1.01, 6.99], [-4.68, 5.56, 8.26], [-6.17, 2.38, 8.26], [-8.23, 3.32, 8.22], [-6.95, 0.13, 8.22], [-4.89, 1.05, 9.58], [-5.96, 4.24, 9.58], [-8.16, 5.33, 10.41], [-7.03, 2.14, 10.41], [-8.41, 0.84, 11.71], [-6.79, 4.02, 11.71], [-4.71, 3.05, 11.71], [-6.14, 6.23, 11.72], [-7.02, 2.13, 12.99], [-8.17, 5.31, 12.99], [-6.0, 4.24, 13.86], [-4.85, 1.06, 13.86], [-4.61, 5.54, 15.13], [-6.24, 2.35, 15.13], [-8.31, 3.32, 15.13], [-6.88, 0.13, 15.13], [-4.85, 1.06, 16.41], [-6.0, 4.24, 16.41], [-8.17, 5.31, 17.27], [-7.02, 2.13, 17.27], [-8.41, 0.83, 18.55], [-6.78, 4.02, 18.55], [-4.71, 3.05, 18.55], [-6.14, 6.24, 18.55], [-7.02, 2.13, 19.83], [-8.17, 5.31, 19.83], [-6.0, 4.24, 20.69], [-4.85, 1.06, 20.69], [-4.62, 5.54, 21.98], [-6.24, 2.38, 21.99], [-8.3, 3.31, 21.99], [-6.89, 0.15, 21.99], [-4.89, 1.08, 23.23], [-6.02, 4.25, 23.28], [-8.18, 5.25, 24.2], [-6.92, 2.13, 24.31], [-8.46, 0.84, 25.3], [-6.75, 3.97, 25.62], [-4.62, 3.22, 25.23], [-6.35, 6.17, 25.52], [-5.32, 1.66, 27.01], [-7.83, 1.89, 27.04], [-5.25, 1.52, 46.74], [-5.25, 4.69, 45.25], [-6.69, 1.5, 45.55], [-6.69, 3.47, 45.48], [-6.69, 5.91, 45.51], [-5.25, 1.5, 44.11], [-5.25, 4.7, 43.35], [-5.25, 1.51, 42.12], [-6.69, 4.69, 42.02], [-6.69, 0.23, 42.07], [-6.69, 2.78, 42.08], [-5.25, 4.69, 40.74], [-5.25, 1.5, 40.08], [-5.25, 4.69, 38.76], [-6.69, 1.5, 38.76], [-6.69, 3.42, 38.76], [-6.69, 5.96, 38.76], [-5.25, 1.51, 37.45], [-5.25, 4.69, 36.78], [-5.25, 1.5, 35.47], [-6.69, 4.69, 35.47], [-6.69, 0.23, 35.47], [-6.69, 2.77, 35.47], [-5.25, 4.69, 34.15], [-5.25, 1.5, 33.49], [-5.23, 4.69, 32.15], [-6.69, 1.49, 32.18], [-6.7, 3.42, 32.09], [-6.69, 5.94, 32.2], [-5.24, 1.43, 30.88], [-5.17, 4.82, 30.14], [-5.26, 1.58, 28.93], [-6.72, 4.71, 29.0], [-6.68, 0.25, 28.84], [-6.73, 2.81, 29.23], [-5.58, 4.31, 27.53], [-8.14, 1.52, 46.74], [-8.14, 4.69, 45.25], [-0.91, 1.5, 45.55], [-0.91, 3.47, 45.48], [-0.91, 5.91, 45.51], [-8.14, 1.5, 44.11], [-8.14, 4.7, 43.35], [-8.14, 1.51, 42.12], [-0.91, 4.69, 42.02], [-0.91, 0.23, 42.07], [-0.91, 2.78, 42.08], [-8.14, 4.69, 40.74], [-8.14, 1.5, 40.08], [-8.14, 4.69, 38.76], [-0.91, 1.5, 38.76], [-0.91, 3.42, 38.76], [-0.91, 5.96, 38.76], [-8.14, 1.51, 37.45], [-8.14, 4.69, 36.78], [-8.14, 1.5, 35.47], [-0.91, 4.69, 35.47], [-0.91, 0.23, 35.47], [-0.91, 2.77, 35.47], [-8.14, 4.69, 34.15], [-8.14, 1.5, 33.49], [-8.15, 4.7, 32.2], [-0.92, 1.49, 32.17], [-0.91, 3.41, 32.1], [-0.93, 5.95, 32.22], [-8.16, 1.37, 30.88], [-8.2, 4.86, 30.2], [-8.12, 1.52, 28.95], [-0.88, 4.75, 28.86], [-0.92, 0.31, 28.52], [-0.84, 2.81, 29.01], [-8.07, 4.74, 27.42], [-2.35, 1.52, 46.74], [-2.35, 4.69, 45.25], [-3.8, 1.5, 45.55], [-3.8, 3.47, 45.48], [-3.8, 5.91, 45.51], [-2.35, 1.5, 44.11], [-2.35, 4.7, 43.35], [-2.35, 1.51, 42.12], [-3.8, 4.69, 42.02], [-3.8, 0.23, 42.07], [-3.8, 2.78, 42.08], [-2.35, 4.69, 40.74], [-2.35, 1.5, 40.08], [-2.35, 4.69, 38.76], [-3.8, 1.5, 38.76], [-3.8, 3.42, 38.76], [-3.8, 5.96, 38.76], [-2.35, 1.51, 37.45], [-2.35, 4.69, 36.78], [-2.35, 1.5, 35.47], [-3.8, 4.69, 35.47], [-3.8, 0.23, 35.47], [-3.8, 2.77, 35.47], [-2.35, 4.69, 34.15], [-2.35, 1.5, 33.49], [-2.36, 4.69, 32.11], [-3.78, 1.49, 32.16], [-3.8, 3.4, 32.12], [-3.79, 5.95, 32.21], [-2.34, 1.46, 30.8], [-2.37, 4.83, 30.1], [-2.36, 1.64, 28.76], [-3.83, 4.77, 28.61], [-3.77, 0.32, 28.76], [-3.82, 2.87, 28.97], [-2.16, 4.34, 27.54]], "largest_force_eV_per_A": 0.068}, "notes_on_the_results": {"warnings": ["In the slab of MgF₂, the elements' potentials have shifted from the bulk's by amounts that differ by 0.27 eV, and their mean places its edges.", "The joined cell has rearranged, moving an atom of F in YF₃ by 3.0 Å, and another search could end elsewhere.", "The crystals have begun to react or mix, and the values include that. These atoms have lost at least half of their shortest bonds to their own crystal, and are bonded to the other: 1 F of YF₃ (from Y to Mg)."]}, "run_times": ["structure search with the learned potential PET-MAD and D3 (204 atoms): 510 s on 16 vCPUs (AMD EPYC).", "r²SCAN+rVV10 potentials and edges of a bulk crystal in our DFT code, 2 runs (6 to 16 atoms): 3 to 5 s each on 16 vCPUs (AMD EPYC).", "HSE06 band edges of a bulk crystal in our DFT code, 2 runs (6 to 16 atoms): 5 to 9 s each on 16 vCPUs (Intel Xeon).", "r²SCAN+rVV10 relaxation of a slab in our DFT code, 3 runs (96 to 204 atoms): 87 to 836 s each on 16 vCPUs (AMD EPYC, Intel Xeon).", "r²SCAN+rVV10 single point of a slab in our DFT code, 3 runs (96 to 204 atoms): 38 to 223 s each on 16 vCPUs (AMD EPYC, Intel Xeon)."]}